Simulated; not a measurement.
{"property": "how strain changes a point defect's energies", "host": "rhombohedral LaAlO3", "formula": "LaAlO3", "defect": "Co on a site of Al", "symbol": "Co_Al", "method": "Plane-wave PAW DFT, in a supercell of 160 sites with one k-point away from Γ, Gaussian smearing of 0.01 eV and no symmetry, at 0 K and without vibrations, dispersion or spin–orbit coupling. Each charge starts from its own lowest site, structure and spin, which a search of many sites, rebonded shapes and random moves had found in r²SCAN and HSE06, without strain. HSE06 relaxed the atoms to 0.005 eV/Å without strain, and to 0.01 at each strain of the series. DD-r²SCAN and r²SCAN each moved the atoms again, without strain. Each method has its own lattice and elastic constants, and its cutoff's middle is 510 eV in HSE06, 570 eV in DD-r²SCAN and 570 eV in r²SCAN. DD-r²SCAN is a dielectric-dependent global hybrid on r²SCAN, whose 22.6% of exact exchange is the inverse of r²SCAN's optical permittivity. Each relaxed cell was searched for lower electronic states, with an open shell's net spin held. A strained one starts from the unstrained structure and magnetic order, so another form may come lower under strain. Dipoles come from the stress less the perfect supercell's, averaged over the defect's own symmetry. Charged formation energies have Kumagai and Oba's correction, with r²SCAN's static permittivity and its slope in the strain. Their dipoles take the band edge's own slope, in place of the program's estimated offset.", "known_error": "Against measurements, and as a share of their mean size, HSE06 missed the volumes of 12 dopants in Si, Ge, GaAs and diamond by 20% on average, the pressure shifts of 16 levels in Si, Ge, GaAs and InP by 19%, and the traceless dipoles of 6 defects in Si and diamond by 26%, with every clear sign right. Most of those levels' shifts are largely the band's own. No other host was checked, and so no oxide or nitride.", "definitions": "Strain and stress are positive in tension. The conventional cell's a lies along x and its b in the plane of x and y, and tensors are listed as xx, yy, zz, yz, xz and xy. The elastic dipole is minus the formation energy's slope in the strain, with the atoms' chemical potentials fixed. The relaxation volume is that energy's slope in the pressure, where 1 Å³ is 6.24 meV/GPa. It's the crystal's change of volume at a fixed number of sites. An atom's listed neighbours are only its nearest, and may leave out bonds that are over about a tenth longer. A charged defect's values depend on where its electrons go, and have the Fermi level tied to the valence band's top unless they name the conduction band. Where a strain splits either edge, dipoles and slopes take its mean, while the series takes the highest valence state and the lowest conduction one. Under biaxial strain the crystal is a film on the named plane with a free face, and under uniaxial stress a bar along the named direction with free sides, both by linear elasticity. The values hold only for the printed form and its copies under the host's symmetry. Any form on an unlike site or along an unlike bond wasn't strained, though it can lie close in energy and have slopes of the other sign.", "notes": ["This host's stress is far from linear in a strain of 1%, so its elastic constants, and the volumes and slopes that rest on them, are rough.", "By the search it can also take the charge -2, at which it wasn't strained.", "All the methods share a supercell and k-point that needn't have the host's symmetry. Where an unpaired electron has nearly equal orbitals to choose from, that can pick one or turn the dipole.", "In HSE06 the program doubted the state or energy of the charge +1 (changed_orbitals).", "In DD-r²SCAN the program doubted the state or energy of the charge +1 (changed_orbitals).", "In r²SCAN the program doubted the state or energy of the charge +1 (changed_orbitals).", "The series has no value for the charge +1 at a biaxial strain of -2% and a biaxial strain of -1%, since the whole supercell distorted, so the strained host may not be stable around it.", "At some strains the program doubted the state or energy of the charge -1 (changed_orbitals).", "The series has no value for the charge -1 at a biaxial strain of -2% and a biaxial strain of -1%, since the whole supercell distorted, so the strained host may not be stable around it."], "host_crystal": {"space_group": "R-3c", "a_b_c_Å": {"HSE06": [5.359, 5.359, 13.07], "DD-r²SCAN": [5.341, 5.341, 13.046], "r²SCAN": [5.369, 5.369, 13.111]}, "volume_per_atom_Å3": {"HSE06": 10.83, "DD-r²SCAN": 10.74, "r²SCAN": 10.91}, "bulk_modulus_GPa": {"HSE06": 200, "DD-r²SCAN": 211, "r²SCAN": 200}, "elastic_constants_in_HSE06_GPa": {"C11": 333, "C12": 166, "C13": 95, "C14": 47, "C24": -47, "C33": 425, "C44": 115, "C56": 47, "C66": 83}, "band_gap_eV": {"HSE06": 5.46, "DD-r²SCAN": 6.22, "r²SCAN": 4.39}, "gap_under_pressure_meV_per_GPa": {"HSE06": -9.1, "DD-r²SCAN": -8.3, "r²SCAN": -5.9}, "dipole_to_add_per_unit_charge_for_the_conduction_band_in_HSE06_eV": [-3.9, -3.9, 2.6, 0.0, 0.0, 0.0]}, "states": [{"charge": 1, "net_spin_μB": 1, "structure_in_HSE06": {"point_group_within_0.04_Å": "-3", "in_words": "One Co has 6 O at 1.86 Å, and lies on a site of Al, which in the perfect crystal has 6 neighbours at a mean 1.90 Å. The largest moments, in μB, are 1.00 on Co.", "nearest_atoms_Å": ["Co 0.00 0.00 0.00", "O -0.21 -1.51 -1.07", "O 1.20 -0.94 1.07", "O 0.21 1.51 1.07", "O -1.20 0.94 -1.07", "O 1.42 0.57 -1.07", "O -1.42 -0.57 1.07"]}, "Bader_charges_and_volumes_in_HSE06": "Co +1.74 e and 6.3 Å³; the perfect host's Al +2.59 e and 3.1 Å³; the perfect host's La +2.19 e and 16.3 Å³; the perfect host's O -1.59 e and 11.6 Å³", "elastic_dipole_eV": {"HSE06": [-0.5, -0.5, -1.4, 0.0, 0.0, 0.0], "DD-r²SCAN": [-0.7, -0.7, -1.1, 0.0, 0.0, 0.0], "r²SCAN": [-0.3, -0.3, -0.9, 0.0, 0.0, 0.0]}, "relaxation_volume_Å3": {"HSE06": -0.6, "DD-r²SCAN": -0.6, "r²SCAN": -0.4}, "relaxation_volume_with_the_Fermi_level_at_the_conduction_band_Å3": {"HSE06": -2.1, "DD-r²SCAN": -2.0, "r²SCAN": -1.3}, "slopes_of_the_formation_energy": {"meV_per_%_of_biaxial_strain": {"(0 0 1)": {"HSE06": 3, "DD-r²SCAN": 9, "r²SCAN": 1}}, "meV_per_%_of_strain_under_uniaxial_stress": {"[1 0 0]": {"HSE06": 1, "DD-r²SCAN": 2, "r²SCAN": 0}}}}, {"charge": 0, "net_spin_μB": 0, "structure_in_HSE06": {"point_group_within_0.1_Å": "-3", "in_words": "One Co has 6 O at 1.91 Å, and lies on a site of Al, which in the perfect crystal has 6 neighbours at a mean 1.90 Å.", "nearest_atoms_Å": ["Co 0.00 0.00 0.00", "O -0.20 -1.55 -1.09", "O 1.24 -0.95 1.09", "O 0.20 1.55 1.09", "O -1.24 0.95 -1.09", "O -1.44 -0.60 1.09", "O 1.44 0.60 -1.09"]}, "Bader_charges_and_volumes_in_HSE06": "Co +1.55 e and 6.8 Å³", "elastic_dipole_eV": {"HSE06": [0.0, 0.0, -0.7, 0.0, 0.0, 0.0], "DD-r²SCAN": [1.2, 1.2, 0.5, 0.0, 0.0, 0.0], "r²SCAN": [0.6, 0.6, -0.1, 0.0, 0.0, 0.0]}, "relaxation_volume_Å3": {"HSE06": -0.2, "DD-r²SCAN": 0.7, "r²SCAN": 0.3}, "slopes_of_the_formation_energy": {"meV_per_%_of_biaxial_strain": {"(0 0 1)": {"HSE06": -3, "DD-r²SCAN": -21, "r²SCAN": -12}}, "meV_per_%_of_strain_under_uniaxial_stress": {"[1 0 0]": {"HSE06": -1, "DD-r²SCAN": -5, "r²SCAN": -3}}}}, {"charge": -1, "net_spin_μB": 3, "structure_in_HSE06": {"point_group_within_0.04_Å": "-3", "in_words": "One Co has 6 O at 2.02 Å, and lies on a site of Al, which in the perfect crystal has 6 neighbours at a mean 1.90 Å. The largest moments, in μB, are 2.63 on Co.", "nearest_atoms_Å": ["Co 0.00 0.00 0.00", "O -0.24 -1.65 -1.14", "O -1.30 1.03 -1.15", "O -1.54 -0.61 1.15", "O 1.54 0.61 -1.15", "O 0.24 1.65 1.14", "O 1.30 -1.03 1.15"]}, "Bader_charges_and_volumes_in_HSE06": "Co +1.38 e and 7.7 Å³", "elastic_dipole_eV": {"HSE06": [12.3, 12.3, 9.9, 0.0, 0.0, 0.0], "DD-r²SCAN": [12.7, 12.7, 10.5, 0.0, 0.0, 0.0], "r²SCAN": [11.5, 11.5, 9.3, 0.0, 0.0, 0.0]}, "relaxation_volume_Å3": {"HSE06": 9.2, "DD-r²SCAN": 9.1, "r²SCAN": 8.7}, "relaxation_volume_with_the_Fermi_level_at_the_conduction_band_Å3": {"HSE06": 10.7, "DD-r²SCAN": 10.5, "r²SCAN": 9.6}, "slopes_of_the_formation_energy": {"meV_per_%_of_biaxial_strain": {"(0 0 1)": {"HSE06": -201, "DD-r²SCAN": -208, "r²SCAN": -190}}, "meV_per_%_of_strain_under_uniaxial_stress": {"[1 0 0]": {"HSE06": -44, "DD-r²SCAN": -49, "r²SCAN": -43}}}}], "levels": [{"transition": "(+1/0)", "above_the_valence_band_eV": {"HSE06": 0.97, "DD-r²SCAN": 1.25, "r²SCAN": 0.67}, "growth_of_its_distance_from_the_valence_band_meV_per_GPa": {"HSE06": 3, "DD-r²SCAN": 9, "r²SCAN": 4}, "growth_of_its_distance_from_the_conduction_band_meV_per_GPa": {"HSE06": -12, "DD-r²SCAN": -17, "r²SCAN": -10}}, {"transition": "(0/-1)", "above_the_valence_band_eV": {"HSE06": 2.64, "DD-r²SCAN": 3.02, "r²SCAN": 2.5}, "growth_of_its_distance_from_the_valence_band_meV_per_GPa": {"HSE06": 59, "DD-r²SCAN": 52, "r²SCAN": 52}, "growth_of_its_distance_from_the_conduction_band_meV_per_GPa": {"HSE06": -68, "DD-r²SCAN": -61, "r²SCAN": -58}}], "agreement_of_the_methods": "Each of the defect's volumes and slopes has 3 methods. Of the 12 that aren't close to zero, they differ on the sign of 1 (the volume of the charge 0), and their range is a median 26% of the largest size. They agree on the order of the charges' volumes.", "series_in_HSE06": {"hydrostatic_pressure": {"volume_change_%": [-1.5, 0.0, 1.5], "pressure_GPa": [3.1, 0.0, -2.89], "band_gap_eV": [5.426, 5.456, 5.486], "charge_+1": {"change_in_formation_energy_meV": [-20, 0, 1], "the_same_at_the_conduction_band_meV": [-50, 0, 31], "mean_distance_from_Co_to_its_6_nearest_O_Å": [1.854, 1.863, 1.872]}, "charge_0": {"change_in_formation_energy_meV": [-4, 0, 4], "mean_distance_from_Co_to_its_6_nearest_O_Å": [1.895, 1.906, 1.917]}, "charge_-1": {"change_in_formation_energy_meV": [174, 0, -170], "mean_distance_from_Co_to_its_6_nearest_O_Å": [2.005, 2.019, 2.033]}, "(+1/0)_above_the_valence_band_eV": [0.989, 0.973, 0.976], "(0/-1)_above_the_valence_band_eV": [2.817, 2.639, 2.465]}, "biaxial_strain_on_(0 0 1)": {"strain_%": [-2.0, -1.0, 0.0, 1.0, 2.0], "stress_GPa": [-9.81, -4.72, 0.0, 4.4, 8.5], "volume_change_per_unit_strain": 1.55, "band_gap_eV": [5.244, 5.36, 5.456, 5.516, 5.526], "rise_of_the_valence_top_beyond_its_mean_slope_meV": [13, 3, 0, 23, 87], "charge_+1": {"change_in_formation_energy_meV": [null, null, 0, 13, 68], "the_same_at_the_conduction_band_meV": [null, null, 0, 73, 138], "mean_distance_from_Co_to_its_6_nearest_O_Å": [null, null, 1.863, 1.874, 1.884]}, "charge_0": {"change_in_formation_energy_meV": [-18, 0, 0, -6, -16], "mean_distance_from_Co_to_its_6_nearest_O_Å": [1.885, 1.894, 1.906, 1.918, 1.931]}, "charge_-1": {"change_in_formation_energy_meV": [null, null, 0, -227, -500], "mean_distance_from_Co_to_its_6_nearest_O_Å": [null, null, 2.019, 2.035, 2.052]}, "(+1/0)_above_the_valence_band_eV": [null, null, 0.973, 0.955, 0.889], "(0/-1)_above_the_valence_band_eV": [null, null, 2.639, 2.417, 2.155]}, "uniaxial_stress_along_[1 0 0]": {"strain_%": [-1.0, 0.0, 1.0], "stress_GPa": [-2.82, 0.0, 3.0], "volume_change_per_unit_strain": 0.34, "band_gap_eV": [4.99, 5.456, 5.163], "rise_of_the_valence_top_beyond_its_mean_slope_meV": [78, 0, 32], "charge_+1": {"change_in_formation_energy_meV": [67, 0, 24], "the_same_at_the_conduction_band_meV": [-399, 0, -270], "mean_distance_from_Co_to_its_6_nearest_O_Å": [1.861, 1.863, 1.866]}, "charge_0": {"change_in_formation_energy_meV": [-3, 0, -3], "mean_distance_from_Co_to_its_6_nearest_O_Å": [1.904, 1.906, 1.909]}, "charge_-1": {"change_in_formation_energy_meV": [-50, 0, -79], "mean_distance_from_Co_to_its_6_nearest_O_Å": [2.016, 2.019, 2.023]}, "(+1/0)_above_the_valence_band_eV": [0.903, 0.973, 0.947], "(0/-1)_above_the_valence_band_eV": [2.592, 2.639, 2.563]}}, "run_times": ["HSE06 relaxation and search for lower states of the perfect supercell, in the DFT code (160 atoms): 37 s on one H200.", "HSE06 relaxation and search for lower states, in the DFT code, 3 runs (160 atoms): 87 to 116 s each on one H100.", "HSE06 relaxations and searches for lower states under strain of the perfect supercell, in the DFT code, 3 runs (160 atoms): 58 to 96 s each on one H200.", "HSE06 relaxations and searches for lower states under strain, in the DFT code, 3 runs (160 atoms): 602 to 843 s each on one H100.", "DD-r²SCAN relaxation and search for lower states of the perfect supercell, in the DFT code (160 atoms): 49 s on one H200.", "DD-r²SCAN relaxation and search for lower states, in the DFT code, 3 runs (160 atoms): 113 to 180 s each on one H100.", "r²SCAN relaxation and search for lower states of the perfect supercell, in the DFT code (160 atoms): 339 s on 8 vCPUs (AMD EPYC).", "r²SCAN relaxation and search for lower states, in the DFT code, 3 runs (160 atoms): 657 to 1,548 s each on 8 vCPUs (AMD EPYC)."]}